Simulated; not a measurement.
{"formula": "CrSbTe", "space_group": "P2_13", "property": "phonon spectrum", "method": {"name": "harmonic phonons by finite displacements in r²SCAN", "program": "The DFT code for the forces and phonopy 4.13 for the interpolation, with our own scripts for the force constants and sums", "known_error": "In our tests of r²SCAN on magnetic insulators, mostly with a U, the highest optical frequency at Γ, without any longitudinal shift, was typically 1% from the measured one and at worst 35% (17 crystals), and the entropy, which lacks the spins' part, up to 22% too low (4)."}, "notes": ["The force constants are from frozen waves at 4 distinct wavevectors, on a superlattice that is at least 13 Å across.", "The sums over the modes are given whether or not the crystal survives to each temperature, and leave out anharmonicity, thermal expansion and the spins' part.", "An instability between the calculated wavevectors could be missed, as could a weak one to a uniform strain.", "The Debye temperature is that of a Debye spectrum with the same mean frequency, and can lie far from the usual one, which rests on the sound waves.", "The dispersion's lines are in the reciprocal axes of the conventional cell, and run from Γ up to the wave that doubles the primitive cell. A point with * is interpolated, which is least sure for the lowest branches, and can make a real mode imaginary. Without the LO–TO splitting, its longitudinal modes may be too low at ζ = 0, and any interpolated point is less sure.", "The values leave out spin–orbit coupling.", "The remaining notes are on the crystal's structure and ground state.", "r²SCAN can choose the wrong magnetic order, or give one to a crystal that really has none."], "caution": "Some of these results are doubtful; see the notes after them.", "values": {"has_imaginary_modes": false, "highest_frequency_cm-1": 230, "optical_frequencies_at_gamma_cm-1": [74, 74, 74, 82, 84, 84, 107, 107, 107, 118, 118, 118, 124, 124, 125, 125, 125, 166, 176, 176, 176, 197, 207, 207, 207, 220, 220, 220, 225, 225, 230, 230, 230], "frequencies_at_zone_boundary_cm-1": {"X": [54, 54, 57, 57, 88, 88, 91, 91, 97, 97, 101, 101, 107, 107, 109, 109, 122, 122, 125, 125, 170, 170, 176, 176, 208, 208, 216, 216, 222, 222, 222, 222, 227, 227, 228, 228], "M": [73, 73, 74, 74, 84, 84, 84, 84, 94, 94, 94, 94, 112, 112, 113, 113, 120, 120, 120, 120, 173, 173, 174, 174, 214, 214, 216, 216, 222, 222, 222, 222, 228, 228, 229, 229], "R": [80, 80, 80, 80, 81, 81, 81, 81, 90, 90, 90, 90, 113, 113, 113, 113, 124, 124, 124, 124, 173, 173, 173, 173, 216, 216, 216, 216, 224, 224, 224, 224, 229, 229, 229, 229]}, "dispersion_cm-1": {"(ζ, 0, 0)": {"ζ = 0": [0, 0, 0, 74, 74, 74, 82, 84, 84, 107, 107, 107, 118, 118, 118, 124, 124, 125, 125, 125, 166, 176, 176, 176, 197, 207, 207, 207, 220, 220, 220, 225, 225, 230, 230, 230], "ζ = 1/4*": [30, 30, 53, 70, 75, 80, 85, 86, 89, 102, 102, 102, 117, 118, 118, 119, 120, 122, 125, 125, 167, 174, 176, 176, 201, 209, 211, 213, 219, 221, 222, 225, 226, 228, 230, 230], "ζ = 1/2": [54, 54, 57, 57, 88, 88, 91, 91, 97, 97, 101, 101, 107, 107, 109, 109, 122, 122, 125, 125, 170, 170, 176, 176, 208, 208, 216, 216, 222, 222, 222, 222, 227, 227, 228, 228]}, "(ζ, ζ, 0)": {"ζ = 0": [0, 0, 0, 74, 74, 74, 82, 84, 84, 107, 107, 107, 118, 118, 118, 124, 124, 125, 125, 125, 166, 176, 176, 176, 197, 207, 207, 207, 220, 220, 220, 225, 225, 230, 230, 230], "ζ = 1/4*": [42, 47, 68, 76, 76, 82, 84, 84, 92, 95, 101, 101, 112, 112, 117, 119, 121, 122, 123, 124, 169, 174, 174, 176, 204, 212, 213, 216, 219, 221, 223, 225, 227, 228, 228, 230], "ζ = 1/2": [73, 73, 74, 74, 84, 84, 84, 84, 94, 94, 94, 94, 112, 112, 113, 113, 120, 120, 120, 120, 173, 173, 174, 174, 214, 214, 216, 216, 222, 222, 222, 222, 228, 228, 229, 229]}, "(ζ, ζ, ζ)": {"ζ = 0": [0, 0, 0, 74, 74, 74, 82, 84, 84, 107, 107, 107, 118, 118, 118, 124, 124, 125, 125, 125, 166, 176, 176, 176, 197, 207, 207, 207, 220, 220, 220, 225, 225, 230, 230, 230], "ζ = 1/4*": [53, 54, 74, 77, 79, 80, 89, 90, 90, 94, 95, 96, 112, 112, 113, 120, 120, 121, 123, 123, 170, 174, 174, 175, 207, 214, 214, 217, 220, 221, 223, 226, 227, 228, 229, 229], "ζ = 1/2": [80, 80, 80, 80, 81, 81, 81, 81, 90, 90, 90, 90, 113, 113, 113, 113, 124, 124, 124, 124, 173, 173, 173, 173, 216, 216, 216, 216, 224, 224, 224, 224, 229, 229, 229, 229]}}, "density_of_states": {"bin_width_cm-1": 20, "percent_of_modes": [0, 1, 3, 9, 18, 15, 10, 0, 11, 0, 12, 21]}, "mean_frequency_cm-1": 146, "mean_frequency_by_element_cm-1": {"Cr": 202, "Sb": 119, "Te": 117}, "debye_temperature_of_the_mean_frequency_K": 280, "widest_gap_cm-1": 41, "branch_groups": [{"branches": 20, "range_cm-1": [0, 125], "kinetic_energy_percent": {"Te": 47, "Sb": 45}}, {"branches": 4, "range_cm-1": [166, 176], "kinetic_energy_percent": {"Te": 49, "Sb": 49}}, {"branches": 12, "range_cm-1": [197, 230], "kinetic_energy_percent": {"Cr": 86}}], "zero_point_energy_meV_per_atom": 27.2, "vibrational_free_energy_meV_per_atom": {"50 K": 27, "100 K": 22, "200 K": 0, "298 K": -33, "600 K": -177, "1000 K": -428}, "vibrational_entropy_J_per_K_mol_atoms": {"50 K": 4.3, "100 K": 13.3, "200 K": 27.4, "298 K": 36.7, "600 K": 53.7, "1000 K": 66.3}, "isochoric_heat_capacity_J_per_K_mol_atoms": {"50 K": 8.7, "100 K": 17.3, "200 K": 22.5, "298 K": 23.8, "600 K": 24.6, "1000 K": 24.8}, "isochoric_specific_heat_at_298_K_J_per_g_K": 0.237, "mean_on_site_force_constant_N_per_m": {"Cr": 132, "Sb": 117, "Te": 117}, "rms_displacement_along_one_axis_at_298_K_Å": {"Cr": 0.08, "Sb": 0.083, "Te": 0.081}, "rms_displacement_along_one_axis_at_0_K_Å": {"Cr": 0.043, "Sb": 0.037, "Te": 0.036}}, "structure": {"cell": {"a": 6.674}, "sites": [["Cr", "4a", 0.2494, 0.2494, 0.2494], ["Sb", "4a", 0.6262, 0.6262, 0.6262], ["Te", "4a", 0.8705, 0.8705, 0.8705]], "relaxed_in": "r²SCAN", "starting_structure": "a guess, made by putting other elements into a known structure and scaling its cell"}, "ground_state": {"method": "r²SCAN", "program": "dft", "energy_above_hull_meV_per_atom": 39, "magnetic_order": "ferromagnetic"}, "notes_on_the_results": {"notes": ["No Born charges could be had, so the LO–TO splitting is left out near Γ, and the top of each band of modes may be too low. So may the highest frequency, and any gap between the bands may be too wide or not be real.", "The zone's boundary is listed only where a wave doubles the cell. The softest mode there has 44% of its kinetic energy on Sb, 43% on Te and 14% on Cr, and moves the atoms mostly across the wavevector.", "The forces are those of its calculated ferromagnetic order at 0 K.", "The remaining notes are on the crystal's structure and ground state.", "Without a U, the gap in r²SCAN of a compound with moments on an open d shell can be several times too narrow."]}, "run_times": {"this_property": ["r²SCAN single point (12 atoms, 6×6×6 k-mesh, spin-polarised): 62 s on 4 vCPUs (AMD EPYC).", "r²SCAN single point, 27 runs (spin-polarised): from 86 s (12 atoms, 6×6×6 k-mesh) to 3.9 min (24 atoms, 108 k-points) on 16 vCPUs, summing to 72 min.", "PBEsol+U single point, 13 runs (12 atoms, spin-polarised): from 7 s (3×3×3 k-mesh, light settings) to 42 s (432 k-points) on 4 vCPUs (AMD EPYC), summing to 3.9 min.", "PBEsol+U search for the lowest filling of the orbitals, 2 runs (12 atoms, 3×3×3 k-mesh, spin-polarised, light settings): 10 s to 3.2 min each on 4 vCPUs (AMD EPYC).", "PBEsol+U relaxation (12 atoms, 128 k-points, spin-polarised, 5 steps): 19 s on 16 vCPUs (AMD EPYC).", "PBEsol+U single point with band energies, 3 runs (12 atoms, 432 k-points, spin-polarised): from 26 s (bands at 59 k-points) to 55 s (bands at 165 k-points) on 16 vCPUs, summing to 1.9 min.", "PBEsol+U single point with band energies, 2 runs (12 atoms, 432 k-points, spin-polarised): 52 s (bands at 7 k-points) and 54 s (bands at 9 k-points) on 4 vCPUs (AMD EPYC).", "phonopy, phonon spectrum and thermal properties from given force constants (12 atoms): 2 s on 4 vCPUs (AMD EPYC).", "phonopy, phonon density of states from given force constants (12 atoms): 2 s on 4 vCPUs (AMD EPYC).", "phonopy, phonon dispersion from given force constants (12 atoms): 2 s on 4 vCPUs (AMD EPYC).", "Together these used 20 vCPU-hours."]}}